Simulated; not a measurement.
{"formula": "K2Ir3O9", "space_group": "I23", "property": "Bader charges", "method": {"name": "r²SCAN, with Bader's analysis of the density", "program": "our DFT code", "known_error": "In our tests on over 100 crystals, our DFT code's and VASP's mean charges of an element differed by 0.01 e in the median, and by about 0.3 e at most, in perchlorates, where our DFT code's match a calculation with all the electrons."}, "notes": ["A Bader charge is not an oxidation state: in a salt it's usually smaller, and in an alloy it also counts how the atoms share the space.", "Our own script averages the atoms' charges, and gives any maximum of the density on a bond between two like atoms of a non-metal or metalloid to those atoms.", "Electrons between the atoms, as in an electride, count as an atom's unless the density has a maximum there.", "The values leave out spin–orbit coupling.", "The remaining notes are on the crystal's structure and ground state.", "Without a U, r²SCAN can turn an insulating oxide or halide with moments into a metal.", "The magnetic orders were compared without spin–orbit coupling, which is strong on Ir, and can change which is lowest.", "r²SCAN can give a metal moments that are too large, or that the real one lacks, and can choose the wrong order."], "values": {"mean_charges_e": {"K": 0.89, "Ir": 2.15, "O": -0.92}, "mean_basin_volumes_Å3": {"K": 19.1, "Ir": 11.0, "O": 13.4}}, "structure": {"cell": {"a": 9.391}, "sites": [["K", "8c", 0.1716, 0.1716, 0.1716], ["Ir", "12e", 0.3403, 0.5, 0], ["O", "12d", 0.3642, 0, 0], ["O", "24f", 0.0072, 0.3483, 0.7032]], "relaxed_in": "r²SCAN", "starting_structure": "a guess, made by putting other elements into another crystal's structure, and relaxing or resizing it with learned potentials"}, "ground_state": {"method": "r²SCAN", "program": "our DFT code", "energy_above_hull_meV_per_atom": 0, "magnetic_order": "antiferromagnetic"}, "notes_on_the_results": {"notes": ["The basins leave out 8% of the cell, where the density is under 0.001 electrons per bohr³.", "The remaining notes are on the crystal's structure and ground state.", "Spin–orbit coupling takes the ground state's density of states at the Fermi level from 0.23 to 0.33 per eV per atom.", "Spin–orbit coupling takes the ground state's largest spin moment from 0.35 to 0.20 μB."]}, "run_times": {"this_property": ["Our DFT code, r²SCAN single point with Bader charges (56 atoms, 108 k-points, spin-polarised): 3.1 min on 16 vCPUs (Intel Xeon)."]}}